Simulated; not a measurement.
{"material": "amorphous Sr₅₂Si₃₆Ta₁₂ oxynitride with 15% N", "family": "silicate, aluminate and oxynitride glasses", "design": {"Al": 0, "Mg": 0, "Sr": 52, "La": 0, "Y": 0, "Sc": 0, "Ta": 12, "Ti": 0, "nitrogen": 15}, "nominal_atomic_percent": {"Sr": 21.38, "Si": 14.8, "Ta": 4.93, "O": 50.06, "N": 8.83}, "method": "One small cell of this glass, which a learned potential quenched from the melt. r²SCAN in the DFT code relaxed the atoms without spin, in a cell whose volume the potential had set, and HSE06 was run on the result. A gap lies between a cell's highest filled and lowest empty levels at Γ, so tail and defect states count. The formation energy is from the elements' crystals and O₂ and N₂ molecules, with no correction. The quench is many orders of magnitude faster than any real melt's, and the glass has no hydrogen or pores, so a deposited film may be denser or lighter. This composition may crystallise, unmix or lose nitrogen when it is really melted.", "check_against_measurements": "None of these values has been checked against measurements.", "atoms_in_the_cell": {"N": 7, "O": 41, "Si": 11, "Sr": 17, "Ta": 5}, "shows_crystalline_order": false, "formation_energy_ev_per_atom": -2.849, "r2scan_gap_ev": 3.202, "hse06_gap_ev": 4.188, "relaxation": {"converged": true, "steps": 9, "energy_change_ev": -0.24, "largest_force_left_ev_per_angstrom": 0.047}, "structure_from_the_learned_potential": {"cubic_cell_side_angstrom": 10.773, "positions_angstrom": {"N": [[7.661, 2.087, 10.697], [0.494, 8.815, 9.891], [6.319, 10.45, 4.65], [2.675, 5.125, 5.154], [9.391, 3.046, 2.646], [6.62, 3.691, 8.612], [0.972, 9.785, 7.114]], "O": [[8.264, 9.425, 6.267], [8.684, 9.662, 3.596], [5.287, 5.915, 7.854], [5.616, 3.908, 6.134], [3.254, 3.397, 2.241], [0.786, 4.134, 8.575], [3.144, 8.59, 5.302], [9.771, 0.64, 1.229], [6.716, 0.795, 2.09], [4.479, 10.347, 7.645], [4.997, 1.814, 3.827], [1.116, 3.152, 3.886], [8.392, 6.734, 2.364], [5.688, 5.384, 0.808], [0.475, 2.246, 0.133], [2.819, 8.524, 8.465], [3.073, 5.623, 0.114], [3.824, 3.663, 8.113], [6.429, 10.264, 10.582], [0.009, 0.823, 3.711], [2.142, 0.735, 9.567], [4.918, 1.603, 0.25], [9.882, 2.567, 5.454], [0.574, 8.746, 3.271], [8.456, 8.167, 9.434], [1.458, 10.458, 1.385], [9.433, 8.938, 0.99], [4.468, 10.277, 2.562], [9.609, 4.357, 10.581], [7.097, 7.809, 4.433], [4.538, 7.799, 0.837], [9.249, 2.727, 8.576], [7.344, 1.156, 7.935], [9.65, 10.665, 9.531], [1.109, 5.986, 2.819], [9.101, 5.272, 8.161], [6.987, 5.228, 4.109], [0.744, 7.142, 7.672], [3.916, 6.026, 2.686], [2.824, 0.82, 5.782], [9.227, 6.306, 5.005]], "Si": [[5.318, 4.251, 7.711], [5.618, 0.401, 3.314], [4.291, 6.18, 1.04], [10.385, 2.454, 3.91], [10.005, 4.183, 8.947], [1.172, 8.589, 8.331], [7.564, 9.389, 4.796], [9.598, 9.102, 10.116], [7.601, 2.405, 8.956], [8.022, 6.461, 3.902], [6.398, 0.997, 0.455]], "Sr": [[2.968, 8.433, 2.734], [7.11, 5.801, 9.733], [1.852, 3.155, 6.501], [2.781, 5.98, 8.515], [5.31, 1.479, 6.25], [9.701, 0.593, 6.994], [3.003, 3.059, 10.467], [2.647, 1.238, 3.22], [9.235, 7.391, 7.194], [6.723, 9.686, 8.253], [8.134, 4.122, 6.072], [4.96, 6.203, 5.247], [3.912, 9.975, 10.308], [0.921, 7.125, 5.105], [10.416, 6.513, 1.103], [6.879, 8.662, 1.677], [5.946, 3.617, 2.479]], "Ta": [[10.248, 10.061, 2.599], [0.659, 0.299, 10.539], [9.447, 2.557, 0.845], [2.36, 4.703, 3.361], [2.883, 9.891, 6.644]]}}, "structure_relaxed_by_dft": {"cubic_cell_side_angstrom": 10.773, "positions_angstrom": {"N": [[7.619, 2.086, 10.689], [0.469, 8.618, 9.873], [6.353, 10.48, 4.68], [2.692, 5.158, 5.131], [9.37, 3.06, 2.627], [6.652, 3.643, 8.534], [0.96, 9.724, 7.12]], "O": [[8.261, 9.352, 6.276], [8.706, 9.66, 3.616], [5.349, 5.921, 7.864], [5.587, 3.937, 6.106], [3.277, 3.436, 2.26], [0.818, 4.089, 8.564], [3.155, 8.579, 5.334], [9.746, 0.696, 1.228], [6.705, 0.77, 2.101], [4.474, 10.331, 7.664], [4.979, 1.793, 3.843], [1.098, 3.208, 3.85], [8.395, 6.748, 2.358], [5.621, 5.331, 0.758], [0.48, 2.277, 0.144], [2.834, 8.513, 8.457], [3.022, 5.648, 0.149], [3.842, 3.704, 8.111], [6.385, 10.292, 10.579], [0.002, 0.863, 3.656], [2.078, 0.705, 9.542], [4.874, 1.612, 0.306], [9.869, 2.563, 5.423], [0.624, 8.843, 3.303], [8.403, 8.138, 9.512], [1.391, 10.448, 1.345], [9.477, 8.98, 1.01], [4.476, 10.255, 2.613], [9.635, 4.369, 10.566], [7.056, 7.833, 4.376], [4.554, 7.802, 0.817], [9.27, 2.683, 8.608], [7.385, 1.106, 7.918], [9.684, 10.599, 9.534], [1.132, 6.087, 2.863], [9.134, 5.23, 8.136], [6.967, 5.254, 4.099], [0.811, 7.076, 7.614], [3.926, 6.062, 2.684], [2.816, 0.823, 5.784], [9.185, 6.351, 5.022]], "Si": [[5.336, 4.264, 7.69], [5.621, 0.396, 3.34], [4.279, 6.191, 1.022], [10.39, 2.488, 3.887], [10.034, 4.147, 8.934], [1.189, 8.517, 8.323], [7.562, 9.381, 4.809], [9.623, 9.034, 10.123], [7.615, 2.36, 8.936], [8.006, 6.478, 3.894], [6.355, 1.011, 0.482]], "Sr": [[2.988, 8.439, 2.75], [7.175, 5.675, 9.794], [1.906, 3.187, 6.488], [2.817, 5.991, 8.546], [5.297, 1.473, 6.271], [9.731, 0.558, 6.954], [3.028, 3.099, 10.479], [2.665, 1.271, 3.192], [9.281, 7.371, 7.264], [6.712, 9.67, 8.265], [8.108, 4.137, 6.054], [4.952, 6.249, 5.254], [3.887, 9.968, 10.275], [0.93, 7.173, 5.117], [10.443, 6.505, 1.123], [6.888, 8.68, 1.645], [5.827, 3.643, 2.514]], "Ta": [[10.243, 10.077, 2.605], [0.607, 0.369, 10.548], [9.395, 2.565, 0.844], [2.376, 4.775, 3.338], [2.878, 9.903, 6.649]]}}, "run_times": ["a learned potential's quench at 7 K/ps in LAMMPS, 4 melts to a run, 4 runs (398 to 404 atoms): 4,864 to 5,035 s each on 4 vCPUs (AMD EPYC).", "a learned potential's quench of 6 small cells in LAMMPS (80 atoms): 315 s on 4 vCPUs (AMD EPYC).", "r²SCAN relaxation, 6 runs (77 to 81 atoms): 35 to 94 s each on 16 vCPUs (AMD EPYC, Intel Xeon).", "r²SCAN single point, 6 runs (77 to 81 atoms): 10 to 16 s each on 16 vCPUs (AMD EPYC, Intel Xeon).", "HSE06 single point, 6 runs (77 to 81 atoms): 17 to 32 s each on 16 vCPUs (AMD EPYC, Intel Xeon)."]}